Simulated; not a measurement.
{"series": "Paramagnetic pairs with an interstitial Na in α-quartz SiO₂, at the charge +1", "what_changes": "its partner (a small v is a vacancy)", "about": "These values are gathered from the members' own records, and the series may have further members that aren't given here. A pair of members is compared in the methods that have both. The methods disagree on it if two put it in opposite orders, each by more than any stated margin, and it's otherwise too close to tell if one is within that margin. Signs are counted likewise. A percentage is null where the mean size is within the margin. Agreement between methods doesn't show that they're right.", "quantities": [{"quantity": "the principal hyperfine coupling of ¹⁷O, for the shell and along the axis where it's largest in HSE06, in MHz", "methods_and_checks": ["These are calculated by DFT in VASP, in HSE06, a dielectric-dependent PBE0, r²SCAN and PBEsol, all at HSE06's static structure, with no spin–orbit coupling. Even in the hybrids, a small isotropic part can be off by tens of per cent or more for that reason, as each record's tests on radicals show. Each cell has one k-point. For the same spin density a coupling goes as 1/S. Against measured couplings, HSE06's median error in size was 7% for nuclei other than transition-metal guests' own, which passed our check, and 39% for those, which missed it: d³ and d⁵ ions were too small, and the d⁷ and d⁸ ions of Co, Ni and Cu too large."], "members": [{"member": "Al_Si, S = 1/2", "HSE06": -245.0, "DD-PBE0": -303.0, "r²SCAN": -233.0, "PBEsol": -153.0}, {"member": "B_Si, S = 1/2", "note": "perhaps not the lowest state", "HSE06": -310.0, "DD-PBE0": -328.0, "r²SCAN": -351.0, "PBEsol": -245.0}, {"member": "Ga_Si, S = 1/2", "HSE06": -299.0, "DD-PBE0": -336.0, "r²SCAN": -300.0, "PBEsol": -186.0}, {"member": "N_O, S = 1/2", "HSE06": -20.4, "DD-PBE0": -19.0, "r²SCAN": -24.3, "PBEsol": -24.3}], "agreement": {"margin": 1.0, "all methods": {"on_each_member's_sign": {"agree": 4, "disagree": 0}, "on_each_pair's_order": {"agree": 5, "disagree": 1}}, "DD-PBE0 against HSE06": {"on_each_member's_sign": {"agree": 4, "disagree": 0}, "on_each_pair's_order": {"agree": 5, "disagree": 1}, "mean_difference": -27.9, "mean_absolute_difference_as_percent_of_the_mean_size": 13.1, "mean_absolute_difference_in_changes_between_members_as_percent_of_their_mean_size": 21.4}, "r²SCAN against HSE06": {"on_each_member's_sign": {"agree": 4, "disagree": 0}, "on_each_pair's_order": {"agree": 6, "disagree": 0}, "mean_difference": -8.48, "mean_absolute_difference_as_percent_of_the_mean_size": 6.6, "mean_absolute_difference_in_changes_between_members_as_percent_of_their_mean_size": 17.5}, "PBEsol against HSE06": {"on_each_member's_sign": {"agree": 4, "disagree": 0}, "on_each_pair's_order": {"agree": 6, "disagree": 0}, "mean_difference": 66.5, "mean_absolute_difference_as_percent_of_the_mean_size": 31.3, "mean_absolute_difference_in_changes_between_members_as_percent_of_their_mean_size": 40.9}}}, {"quantity": "the principal hyperfine coupling of ²⁹Si, for the shell and along the axis where it's largest in HSE06, in MHz", "methods_and_checks": ["These are calculated by DFT in VASP, in HSE06, a dielectric-dependent PBE0, r²SCAN and PBEsol, all at HSE06's static structure, with no spin–orbit coupling. Even in the hybrids, a small isotropic part can be off by tens of per cent or more for that reason, as each record's tests on radicals show. Each cell has one k-point. For the same spin density a coupling goes as 1/S. Against measured couplings, HSE06's median error in size was 7% for nuclei other than transition-metal guests' own, which passed our check, and 39% for those, which missed it: d³ and d⁵ ions were too small, and the d⁷ and d⁸ ions of Co, Ni and Cu too large."], "members": [{"member": "Al_Si, S = 1/2", "HSE06": 25.4, "DD-PBE0": 29.4, "r²SCAN": 24.8, "PBEsol": 19.6}, {"member": "B_Si, S = 1/2", "note": "perhaps not the lowest state", "HSE06": 35.3, "DD-PBE0": 36.7, "r²SCAN": 37.0, "PBEsol": 35.2}, {"member": "Ga_Si, S = 1/2", "HSE06": 30.6, "DD-PBE0": 32.0, "r²SCAN": 30.3, "PBEsol": 24.9}, {"member": "N_O, S = 1/2", "HSE06": 38.4, "DD-PBE0": 41.5, "r²SCAN": 40.5, "PBEsol": 34.5}], "agreement": {"margin": 1.0, "all methods": {"on_each_member's_sign": {"agree": 4, "disagree": 0}, "on_each_pair's_order": {"agree": 5, "disagree": 0, "too_close_to_tell": 1}}, "DD-PBE0 against HSE06": {"on_each_member's_sign": {"agree": 4, "disagree": 0}, "on_each_pair's_order": {"agree": 6, "disagree": 0}, "mean_difference": 2.48, "mean_absolute_difference_as_percent_of_the_mean_size": 7.6, "mean_absolute_difference_in_changes_between_members_as_percent_of_their_mean_size": 21.7}, "r²SCAN against HSE06": {"on_each_member's_sign": {"agree": 4, "disagree": 0}, "on_each_pair's_order": {"agree": 6, "disagree": 0}, "mean_difference": 0.725, "mean_absolute_difference_as_percent_of_the_mean_size": 3.6, "mean_absolute_difference_in_changes_between_members_as_percent_of_their_mean_size": 23.1}, "PBEsol against HSE06": {"on_each_member's_sign": {"agree": 4, "disagree": 0}, "on_each_pair's_order": {"agree": 5, "disagree": 0, "too_close_to_tell": 1}, "mean_difference": -3.87, "mean_absolute_difference_as_percent_of_the_mean_size": 12.0, "mean_absolute_difference_in_changes_between_members_as_percent_of_their_mean_size": 43.2}}}]}